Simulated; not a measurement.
{"material": "P-42₁m BaSe₃(001) on Ia-3 Lu₂O₃(100)", "family": "junctions of semiconductors and insulators", "design": {"substrate": "Lu2O3", "film": "BaSe3", "fit": 1}, "method": "One abrupt interface between two stoichiometric slabs in vacuum, at 0 K, with the film strained to the substrate. Indices are on the axes of each space group's standard setting. Each crystal was relaxed beforehand in r²SCAN+rVV10 in VASP. The learned potential PET-MAD ranked its faces and endings, and with D3 chose the arrangement, and but for magnetic metals and some other magnets set the film's thinning and inner displacements and each slab's far face, which DFT holds as they are. r²SCAN+rVV10 in our DFT code (PAW, 480 eV, dipole correction) relaxed up to 6 Å on each side of the interface, and the same atoms of each slab alone, for up to three pairs of endings. The values are those of the pair with the highest work of separation less the cost of its two cuts, which is the potential's less what the bare slabs gain in DFT. Band edges are those of the unstrained bulk crystals in HSE06, plus any spin–orbit shift from r²SCAN in VASP, lined up by the atoms' potentials in each slab's middle, and followed to the interface along any field there.", "check_against_measurements": {"summary": "The valence offsets were compared with published measurements on 103 pairs, whatever face was measured, and the conduction offsets on 40, many of them derived from measured gaps. They were 0.91 and 0.93 eV off (root mean square). Half of the valence offsets were within 0.38 eV, but 19 missed by over 1 eV, and the worst by 3.9 eV. Sorted afterwards, those with a face that is said to be made neutral by a partly filled plane, or with a warning of a field, did no better than predicting no change, and those with a gap of over 6 eV were about 1.2 eV off. The work and the dipole are unchecked. About a fifth of the library was added after this comparison: most of its magnets, ordered alloys and semimetals, every crystal of over 24 atoms, and those with Pr, Nd or a noble gas.", "properties": {"valence offset": {"bar": "missed, with a mean error in a change of 0.92 eV, against a bar of 0.35 and 1.76 for predicting no change", "least_change_taken_as_resolved": "0.95 eV"}, "conduction offset": {"bar": "missed, with a mean error in a change of 0.70 eV, against a bar of 0.35 and 1.42 for predicting no change", "least_change_taken_as_resolved": "0.95 eV"}}}, "warnings": ["The 4f electrons of Lu are held in the core, as for a trivalent atom, by pslibrary's PAW files with an added f projector that was set by agreement with VASP.", "Only those faces of Lu₂O₃ that have small cells were tried, so it may have one of lower energy.", "Nothing tests how far the two crystals would react in time, or whether this interface could be grown. Other faces, endings or oxygen contents can give very different values."], "caution": "Some of these results are doubtful; see the notes after them.", "substrate": {"formula": "Lu2O3", "space_group": "Ia-3", "face": "(100)", "cells_in_the_ending": 1, "outer_planes_before_relaxing": "O₂, Lu₂ at 1.2 Å, Lu₂ at 1.6 Å, O₆ at 2.4 Å (the cut goes through a plane of O₈, and leaves it partly filled, with O₂)", "on_the_relaxed_bare_face": "each element's outermost atom lies at a depth of 0.0 Å for O and 1.1 Å for Lu", "hse06_gap_eV": 5.72, "r2scan_rvv10_gap_without_spin_orbit_coupling_eV": 4.64, "spin_orbit_coupling_included": true, "bare_ionisation_energy_eV": 7.8, "bare_electron_affinity_eV": 2.09}, "film": {"formula": "BaSe3", "space_group": "P-42_1m", "face": "(001)", "cells_in_the_ending": 1, "outer_planes_before_relaxing": "Se₂, Se at 1.3 Å, Ba₂ at 2.1 Å, Se at 2.8 Å (the cut goes through a plane of Se₄, and leaves it partly filled, with Se₂)", "on_the_relaxed_bare_face": "each element's outermost atom lies at a depth of 0.0 Å for Se and 1.9 Å for Ba", "note": "The lattice lengths are the unstrained crystal's, and the bare levels the strained film's.", "hse06_gap_eV": 1.86, "r2scan_rvv10_gap_without_spin_orbit_coupling_eV": 1.33, "spin_orbit_coupling_included": true, "bare_ionisation_energy_eV": 6.44, "bare_electron_affinity_eV": 4.58}, "fit": "2 cells of BaSe₃(001) on 1 of Lu₂O₃(100), with [110] along [001], in 104.8 Å² and 256 atoms; the film is strained by −0.9% and −0.9% in the plane and +0.9% along its normal", "values": {"valence_offset_eV": 2.02, "conduction_offset_eV": -1.84, "work_of_separation_J_per_m2": 0.98, "shortest_distance_across_A": 1.82, "interface_dipole_eV": 0.65, "alignment": "straddling (type I), with the lower conduction edge in BaSe₃ and the higher valence edge in BaSe₃"}, "standard_errors": {}, "definitions": {"valence_offset_eV": "The film's valence edge less the substrate's.", "conduction_offset_eV": "The film's conduction edge less the substrate's.", "work_of_separation_J_per_m2": "The energy to part the interface into two relaxed slabs, with the film still strained.", "shortest_distance_across_A": "The shortest distance between an atom of the substrate and one of the film.", "interface_dipole_eV": "How far joining raises the film's levels against the substrate's, from where a common vacuum level puts them."}, "search": ["the learned potential PET-MAD, with D3's dispersion, relaxed 32 placings of 2 pairs of endings, and has a work of separation of 1.05 J/m² for this one", "Lu₂O₃ ends, before relaxing and in one cell of its face, in O₂, Lu₂ at 1.2 Å, Lu₂ at 1.6 Å, O₆ at 2.4 Å (the cut goes through a plane of O₈, and leaves it partly filled, with O₂)", "BaSe₃ ends, before relaxing and in one cell of its face, in Se₂, Se at 1.3 Å, Ba₂ at 2.1 Å, Se at 2.8 Å (the cut goes through a plane of Se₄, and leaves it partly filled, with Se₂)"], "other_endings": ["in the same DFT with Lu₂O₃ ending in O, Lu₂ at 1.2 Å, Lu₂ at 1.6 Å, O₇ at 2.4 Å (the cut goes through a plane of O₈, and leaves it partly filled, with O), which ranks 0.23 J/m² behind: valence offset +0.09 eV, conduction offset −3.77 eV, dipole +0.65 eV and work of separation 0.81 J/m², with a bare ionisation energy of 5.88 eV for Lu₂O₃ and Ba–O nearest across (its joined cell's furthest atom, of Ba, moved 0.75 Å; less sure, for states deep in a bare slab's gap)"], "bonding": "shortest distance across 1.82 Å (Se–O, the film's atom first); contacts within 1.17 times their covalent radii and 0.7 Å of both atoms' shortest: Se–O 1.0 per nm² at 1.82 Å, Ba–O 1.0 per nm² at 2.52 Å, Se–Lu 5.7 per nm² at 2.84–3.20 Å", "structure": {"cell_A": [[10.239, 0.0, 0.0], [0.0, 10.239, 0.0], [0.0, 0.0, 64.0]], "symbols": "O O Lu Lu Lu Lu O O O O O O O O O O Lu Lu Lu Lu Lu Lu Lu Lu O O O O O O O O O O O O Lu Lu Lu Lu Lu Lu Lu Lu O O O O O O O O O O O O Lu Lu Lu Lu Lu Lu Lu Lu O O O O O O O O O O O O Lu Lu Lu Lu Lu Lu Lu Lu O O O O O O O O O O O O Lu Lu Lu Lu Lu Lu Lu Lu O O O O O O O O O O O O Lu Lu Lu Lu Lu Lu Lu Lu O O O O O O O O O O O O Lu Lu Lu Lu Lu Lu Lu Lu O O O O O O O O O O Lu Lu Lu Lu O O Se Se Se Ba Ba Se Se Se Se Se Se Ba Ba Se Se Se Se Se Se Ba Ba Se Se Se Se Se Se Ba Ba Se Se Se Se Se Se Ba Ba Se Se Se Se Se Se Ba Ba Se Se Se Se Se Se Ba Ba Se Se Se Se Se Se Ba Ba Se Se Se Se Se Se Ba Ba Se Se Se Se Se Se Ba Ba Se Se Se Se Se Se Ba Ba Se Se Se Se Se Se Ba Ba Se Se Se", "substrate_atoms": 160, "positions_from_the_learned_potential_A": [[8.83, 6.4, 7.71], [6.52, 3.85, 7.72], [5.66, 2.55, 8.95], [9.7, 7.69, 8.95], [2.56, 0.0, 9.34], [7.68, 5.13, 8.86], [1.32, 8.5, 9.74], [9.05, 3.71, 10.01], [6.3, 6.54, 10.01], [3.8, 1.75, 9.74], [8.67, 9.15, 10.02], [6.69, 1.09, 10.03], [6.23, 3.75, 10.55], [1.27, 1.06, 10.52], [9.13, 6.49, 10.55], [3.85, 9.19, 10.52], [7.54, 7.77, 11.25], [7.82, 2.48, 11.25], [2.59, 2.45, 11.44], [2.53, 7.8, 11.44], [5.23, 0.36, 11.36], [9.99, 4.84, 11.47], [10.13, 9.89, 11.36], [5.37, 5.4, 11.47], [9.19, 1.2, 12.44], [3.98, 3.89, 12.39], [6.17, 9.04, 12.44], [1.14, 6.35, 12.39], [3.57, 1.12, 12.72], [1.54, 9.12, 12.72], [6.74, 6.27, 12.8], [8.62, 3.98, 12.8], [3.92, 6.67, 12.69], [6.39, 1.57, 12.87], [8.97, 8.68, 12.87], [1.2, 3.57, 12.69], [2.56, 5.12, 13.58], [7.68, 0.0, 13.65], [9.9, 2.55, 13.97], [0.3, 7.68, 13.96], [5.46, 7.69, 13.97], [4.81, 2.56, 13.96], [7.68, 5.12, 14.36], [2.56, 0.0, 14.32], [6.35, 3.56, 15.1], [3.89, 8.68, 15.1], [1.23, 1.56, 15.1], [9.01, 6.68, 15.1], [6.68, 9.13, 15.22], [8.68, 1.11, 15.22], [3.56, 4.01, 15.22], [1.56, 6.23, 15.22], [1.11, 9.01, 15.56], [6.23, 6.35, 15.56], [4.01, 1.23, 15.56], [9.13, 3.89, 15.56], [2.56, 2.56, 16.55], [2.56, 7.68, 16.55], [7.68, 7.68, 16.55], [7.68, 2.56, 16.55], [0.0, 5.46, 16.55], [5.12, 9.9, 16.55], [5.12, 4.78, 16.55], [0.0, 0.34, 16.55], [4.01, 6.35, 17.55], [9.13, 9.01, 17.55], [1.11, 3.89, 17.55], [6.23, 1.23, 17.55], [8.68, 6.23, 17.88], [6.68, 4.01, 17.88], [1.56, 1.11, 17.88], [3.56, 9.13, 17.88], [9.01, 1.56, 18.0], [1.23, 6.68, 18.0], [3.89, 3.56, 18.0], [6.35, 8.68, 18.0], [7.68, 0.0, 18.77], [2.56, 5.12, 18.77], [4.78, 7.68, 19.11], [5.46, 2.56, 19.11], [0.34, 2.56, 19.11], [9.9, 7.68, 19.11], [2.56, 0.0, 19.45], [7.68, 5.12, 19.45], [1.23, 8.68, 20.22], [9.01, 3.56, 20.22], [6.35, 6.68, 20.22], [3.89, 1.56, 20.22], [1.56, 4.01, 20.34], [3.56, 6.23, 20.34], [8.68, 9.13, 20.34], [6.68, 1.11, 20.34], [6.23, 3.89, 20.68], [1.11, 1.23, 20.68], [9.13, 6.35, 20.68], [4.01, 9.01, 20.68], [7.68, 7.68, 21.67], [7.68, 2.56, 21.67], [2.56, 2.56, 21.67], [2.56, 7.68, 21.67], [5.12, 0.34, 21.67], [0.0, 4.78, 21.67], [0.0, 9.9, 21.67], [5.12, 5.46, 21.67], [9.13, 1.23, 22.67], [4.01, 3.89, 22.67], [6.23, 9.01, 22.67], [1.11, 6.35, 22.67], [3.56, 1.11, 23.0], [1.56, 9.13, 23.0], [6.68, 6.23, 23.0], [8.68, 4.01, 23.0], [3.89, 6.68, 23.12], [6.35, 1.56, 23.12], [9.01, 8.68, 23.12], [1.23, 3.56, 23.12], [2.57, 5.12, 23.9], [7.67, 0.01, 23.89], [9.92, 2.56, 24.26], [0.33, 7.66, 24.26], [5.42, 7.68, 24.25], [4.8, 2.57, 24.26], [7.68, 5.11, 24.64], [2.56, 10.24, 24.58], [6.34, 3.57, 25.54], [3.85, 8.65, 25.38], [1.26, 1.57, 25.31], [9.04, 6.63, 25.52], [6.66, 9.13, 25.44], [8.66, 1.13, 25.47], [3.57, 4.04, 25.48], [1.59, 6.2, 25.49], [1.07, 9.0, 25.77], [6.22, 6.34, 25.82], [4.06, 1.22, 25.78], [9.15, 3.88, 25.86], [2.67, 2.5, 26.91], [2.46, 7.76, 26.95], [7.64, 7.81, 26.71], [7.7, 2.45, 26.83], [0.2, 5.38, 26.84], [5.06, 9.89, 26.86], [4.98, 4.83, 26.87], [0.01, 0.3, 26.8], [3.97, 6.4, 27.9], [8.97, 9.09, 27.72], [1.2, 3.82, 27.89], [6.42, 1.04, 27.71], [1.55, 1.08, 28.0], [3.55, 9.14, 28.18], [9.03, 1.66, 28.3], [1.22, 6.57, 28.31], [3.91, 3.66, 28.3], [6.32, 8.5, 28.21], [7.67, 10.18, 28.96], [2.65, 5.21, 29.22], [4.61, 7.89, 29.39], [0.51, 2.31, 29.27], [0.87, 4.1, 30.68], [3.36, 6.71, 30.72], [3.02, 2.75, 56.29], [8.13, 1.49, 56.29], [3.02, 4.68, 54.91], [0.45, 7.24, 54.33], [0.45, 2.12, 54.34], [8.14, 4.69, 53.47], [10.16, 4.68, 52.23], [1.0, 9.8, 52.22], [3.02, 2.68, 52.08], [8.14, 1.56, 52.08], [3.03, 4.68, 50.78], [0.46, 7.24, 50.02], [0.46, 2.12, 50.02], [8.14, 4.68, 49.26], [10.14, 4.67, 47.95], [1.03, 9.81, 47.95], [3.01, 2.68, 47.83], [8.16, 1.56, 47.83], [3.03, 4.68, 46.52], [0.46, 7.24, 45.76], [0.46, 2.12, 45.76], [8.14, 4.68, 45.0], [10.14, 4.67, 43.69], [1.03, 9.81, 43.68], [3.01, 2.68, 43.56], [8.16, 1.56, 43.56], [3.03, 4.68, 42.25], [0.46, 7.24, 41.49], [0.46, 2.12, 41.49], [8.14, 4.68, 40.73], [10.14, 4.67, 39.42], [1.03, 9.81, 39.42], [3.01, 2.68, 39.3], [8.16, 1.56, 39.3], [3.03, 4.68, 37.98], [0.46, 7.24, 37.22], [0.46, 2.12, 37.22], [8.14, 4.66, 36.56], [10.12, 4.79, 35.27], [0.97, 9.79, 34.98], [3.13, 2.62, 34.95], [8.14, 1.59, 35.1], [3.2, 4.6, 33.61], [1.48, 7.73, 32.08], [0.47, 2.53, 33.14], [7.81, 4.62, 31.54], [9.76, 5.31, 30.34], [9.88, 0.17, 31.17], [8.14, 7.87, 56.29], [3.01, 6.61, 56.29], [8.14, 9.8, 54.91], [5.57, 2.13, 54.33], [5.57, 7.24, 54.34], [3.02, 9.81, 53.47], [5.04, 9.8, 52.23], [6.12, 4.68, 52.22], [8.14, 7.8, 52.08], [3.02, 6.68, 52.08], [8.15, 9.8, 50.78], [5.58, 2.12, 50.02], [5.58, 7.24, 50.02], [3.02, 9.8, 49.26], [5.02, 9.79, 47.95], [6.15, 4.69, 47.95], [8.13, 7.8, 47.83], [3.04, 6.68, 47.83], [8.15, 9.8, 46.52], [5.58, 2.12, 45.76], [5.58, 7.24, 45.76], [3.02, 9.8, 45.0], [5.02, 9.79, 43.69], [6.15, 4.69, 43.68], [8.13, 7.8, 43.56], [3.04, 6.68, 43.56], [8.15, 9.8, 42.25], [5.58, 2.12, 41.49], [5.58, 7.24, 41.49], [3.02, 9.8, 40.73], [5.02, 9.79, 39.42], [6.15, 4.69, 39.42], [8.13, 7.8, 39.3], [3.04, 6.68, 39.3], [8.15, 9.8, 37.98], [5.58, 2.12, 37.22], [5.58, 7.24, 37.22], [3.02, 9.83, 36.32], [5.06, 9.73, 35.09], [6.21, 4.59, 35.16], [8.11, 7.74, 35.2], [3.02, 6.64, 34.83], [8.42, 9.73, 34.01], [5.7, 1.95, 32.92], [5.71, 7.03, 33.03], [2.0, 0.57, 31.09], [6.02, 9.58, 31.19], [6.12, 3.95, 29.94]], "relaxed_positions_A": [[8.83, 6.4, 7.71], [6.52, 3.85, 7.72], [5.66, 2.55, 8.95], [9.7, 7.69, 8.95], [2.56, 0.0, 9.34], [7.68, 5.13, 8.86], [1.32, 8.5, 9.74], [9.05, 3.71, 10.01], [6.3, 6.54, 10.01], [3.8, 1.75, 9.74], [8.67, 9.15, 10.02], [6.69, 1.09, 10.03], [6.23, 3.75, 10.55], [1.27, 1.06, 10.52], [9.13, 6.49, 10.55], [3.85, 9.19, 10.52], [7.54, 7.77, 11.25], [7.82, 2.48, 11.25], [2.59, 2.45, 11.44], [2.53, 7.8, 11.44], [5.23, 0.36, 11.36], [9.99, 4.84, 11.47], [10.13, 9.89, 11.36], [5.37, 5.4, 11.47], [9.19, 1.2, 12.44], [3.98, 3.89, 12.39], [6.17, 9.04, 12.44], [1.14, 6.35, 12.39], [3.57, 1.12, 12.72], [1.54, 9.12, 12.72], [6.74, 6.27, 12.8], [8.62, 3.98, 12.8], [3.92, 6.67, 12.69], [6.39, 1.57, 12.87], [8.97, 8.68, 12.87], [1.2, 3.57, 12.69], [2.56, 5.12, 13.58], [7.68, 0.0, 13.65], [9.9, 2.55, 13.97], [0.3, 7.68, 13.96], [5.46, 7.69, 13.97], [4.81, 2.56, 13.96], [7.68, 5.12, 14.36], [2.56, 0.0, 14.32], [6.35, 3.56, 15.1], [3.89, 8.68, 15.1], [1.23, 1.56, 15.1], [9.01, 6.68, 15.1], [6.68, 9.13, 15.22], [8.68, 1.11, 15.22], [3.56, 4.01, 15.22], [1.56, 6.23, 15.22], [1.11, 9.01, 15.56], [6.23, 6.35, 15.56], [4.01, 1.23, 15.56], [9.13, 3.89, 15.56], [2.56, 2.56, 16.55], [2.56, 7.68, 16.55], [7.68, 7.68, 16.55], [7.68, 2.56, 16.55], [0.0, 5.46, 16.55], [5.12, 9.9, 16.55], [5.12, 4.78, 16.55], [0.0, 0.34, 16.55], [4.01, 6.35, 17.55], [9.13, 9.01, 17.55], [1.11, 3.89, 17.55], [6.23, 1.23, 17.55], [8.68, 6.23, 17.88], [6.68, 4.01, 17.88], [1.56, 1.11, 17.88], [3.56, 9.13, 17.88], [9.01, 1.56, 18.0], [1.23, 6.68, 18.0], [3.89, 3.56, 18.0], [6.35, 8.68, 18.0], [7.68, 0.0, 18.77], [2.56, 5.12, 18.77], [4.78, 7.68, 19.11], [5.46, 2.56, 19.11], [0.34, 2.56, 19.11], [9.9, 7.68, 19.11], [2.56, 0.0, 19.45], [7.68, 5.12, 19.45], [1.23, 8.68, 20.22], [9.01, 3.56, 20.22], [6.35, 6.68, 20.22], [3.89, 1.56, 20.22], [1.56, 4.01, 20.34], [3.56, 6.23, 20.34], [8.68, 9.13, 20.34], [6.68, 1.11, 20.34], [6.23, 3.89, 20.68], [1.11, 1.23, 20.68], [9.13, 6.35, 20.68], [4.01, 9.01, 20.68], [7.68, 7.68, 21.67], [7.68, 2.56, 21.67], [2.56, 2.56, 21.67], [2.56, 7.68, 21.67], [5.12, 0.34, 21.67], [0.0, 4.78, 21.67], [0.0, 9.9, 21.67], [5.12, 5.46, 21.67], [9.13, 1.23, 22.67], [4.01, 3.89, 22.67], [6.23, 9.01, 22.67], [1.11, 6.35, 22.67], [3.56, 1.11, 23.0], [1.56, 9.13, 23.0], [6.68, 6.23, 23.0], [8.68, 4.01, 23.0], [3.89, 6.68, 23.12], [6.35, 1.56, 23.12], [9.01, 8.68, 23.12], [1.23, 3.56, 23.12], [2.57, 5.12, 23.87], [7.68, 0.01, 23.87], [9.92, 2.56, 24.24], [0.34, 7.67, 24.24], [5.43, 7.67, 24.23], [4.79, 2.56, 24.25], [7.68, 5.11, 24.63], [2.56, 10.24, 24.57], [6.33, 3.58, 25.5], [3.86, 8.65, 25.34], [1.25, 1.57, 25.29], [9.05, 6.62, 25.5], [6.66, 9.12, 25.4], [8.66, 1.13, 25.43], [3.56, 4.03, 25.44], [1.59, 6.22, 25.44], [1.08, 9.0, 25.75], [6.23, 6.34, 25.79], [4.04, 1.22, 25.76], [9.14, 3.88, 25.83], [2.65, 2.51, 26.86], [2.48, 7.75, 26.89], [7.64, 7.82, 26.67], [7.7, 2.44, 26.78], [0.21, 5.39, 26.78], [5.07, 9.88, 26.8], [4.97, 4.83, 26.8], [0.01, 0.31, 26.76], [3.95, 6.4, 27.82], [8.95, 9.12, 27.65], [1.21, 3.85, 27.83], [6.44, 1.01, 27.62], [1.5, 1.13, 27.97], [3.57, 9.11, 28.1], [9.02, 1.66, 28.24], [1.23, 6.57, 28.23], [3.9, 3.67, 28.22], [6.32, 8.5, 28.16], [7.66, 10.18, 28.89], [2.65, 5.22, 29.12], [4.62, 7.87, 29.3], [0.47, 2.36, 29.2], [0.82, 4.22, 30.54], [3.35, 6.7, 30.61], [3.03, 2.74, 56.23], [8.14, 1.48, 56.23], [3.03, 4.67, 54.85], [0.46, 7.24, 54.28], [0.46, 2.11, 54.28], [8.15, 4.68, 53.42], [10.17, 4.67, 52.17], [1.01, 9.79, 52.17], [3.03, 2.67, 52.03], [8.15, 1.56, 52.03], [3.04, 4.67, 50.73], [0.48, 7.23, 49.97], [0.47, 2.11, 49.97], [8.15, 4.67, 49.21], [10.15, 4.66, 47.9], [1.04, 9.8, 47.89], [3.02, 2.67, 47.77], [8.17, 1.55, 47.77], [3.04, 4.67, 46.46], [0.48, 7.23, 45.7], [0.47, 2.11, 45.7], [8.15, 4.67, 44.94], [10.15, 4.66, 43.63], [1.04, 9.8, 43.63], [3.02, 2.67, 43.51], [8.17, 1.55, 43.51], [3.04, 4.67, 42.2], [0.48, 7.23, 41.44], [0.47, 2.11, 41.44], [8.15, 4.67, 40.68], [10.15, 4.66, 39.37], [1.04, 9.8, 39.36], [3.02, 2.67, 39.24], [8.17, 1.55, 39.24], [3.04, 4.67, 37.93], [0.48, 7.23, 37.17], [0.47, 2.11, 37.17], [8.15, 4.65, 36.57], [10.12, 4.77, 35.26], [1.03, 9.8, 34.96], [3.13, 2.67, 34.88], [8.13, 1.57, 34.98], [3.16, 4.6, 33.5], [1.53, 7.79, 31.96], [0.44, 2.54, 33.1], [7.82, 4.63, 31.32], [9.75, 5.42, 30.16], [9.85, 0.2, 31.11], [8.15, 7.86, 56.23], [3.02, 6.6, 56.23], [8.15, 9.79, 54.85], [5.58, 2.12, 54.28], [5.58, 7.23, 54.28], [3.03, 9.8, 53.42], [5.05, 9.79, 52.17], [6.13, 4.68, 52.17], [8.15, 7.79, 52.03], [3.03, 6.67, 52.03], [8.16, 9.79, 50.73], [5.59, 2.11, 49.97], [5.59, 7.23, 49.97], [3.03, 9.79, 49.21], [5.03, 9.78, 47.9], [6.16, 4.68, 47.89], [8.14, 7.79, 47.77], [3.05, 6.67, 47.77], [8.16, 9.79, 46.46], [5.59, 2.11, 45.7], [5.59, 7.23, 45.7], [3.03, 9.79, 44.94], [5.03, 9.78, 43.63], [6.16, 4.68, 43.63], [8.14, 7.79, 43.51], [3.05, 6.67, 43.51], [8.16, 9.79, 42.2], [5.59, 2.11, 41.44], [5.59, 7.23, 41.44], [3.03, 9.79, 40.68], [5.03, 9.78, 39.37], [6.16, 4.68, 39.36], [8.14, 7.79, 39.24], [3.05, 6.67, 39.24], [8.16, 9.79, 37.93], [5.59, 2.11, 37.17], [5.59, 7.23, 37.17], [3.03, 9.82, 36.35], [5.03, 9.74, 35.05], [6.24, 4.59, 35.13], [8.11, 7.74, 35.14], [3.03, 6.64, 34.72], [8.48, 9.7, 33.91], [5.66, 1.94, 32.85], [5.73, 7.04, 32.96], [1.99, 0.65, 31.03], [5.99, 9.59, 31.12], [6.11, 4.03, 29.68]], "largest_force_eV_per_A": 0.064}, "notes_on_the_results": {"known_limit": "Where our DFT code holds a lanthanide's 4f shell in the core, it uses pslibrary's PAW files with an added f projector. That projector was set by agreement with VASP, so a repeat in VASP isn't wholly independent. ", "warnings": ["Alone, the slab of Lu₂O₃ has states deep in its gap, as a face that isn't fully reconstructed does. Its bare levels, the dipole and the work may therefore be far from a real surface's, and so may the line-up where the crystals hardly bond.", "BaSe₃'s bare levels, and so the dipole, are those of its partly filled plane, and may be far from a real surface's. So may the line-up, where the crystals hardly bond.", "The joined cell has rearranged, moving an atom of Se in BaSe₃ by 1.9 Å, and another search could end elsewhere.", "The crystals have begun to react or mix, and the values include that. These atoms have lost at least half of their shortest bonds to their own crystal, and are bonded to the other: 2 Se of BaSe₃ (from Se to Lu)."]}, "run_times": ["structure search with the learned potential PET-MAD and D3 (256 atoms): 980 s on 16 vCPUs (AMD EPYC).", "r²SCAN+rVV10 potentials and edges of a bulk crystal in our DFT code (40 atoms): 13 s on 16 vCPUs (AMD EPYC).", "HSE06 band edges of a bulk crystal in our DFT code (40 atoms): 102 s on 60 vCPUs (AMD EPYC).", "r²SCAN+rVV10 potentials and edges of a bulk crystal in our DFT code (8 atoms): 6 s on 16 vCPUs (AMD EPYC).", "HSE06 band edges of a bulk crystal in our DFT code (8 atoms): 23 s on 16 vCPUs (AMD EPYC).", "r²SCAN+rVV10 relaxation of a slab in our DFT code, 3 runs (256 atoms): 2,958 to 6,594 s each on 60 vCPUs (AMD EPYC).", "r²SCAN+rVV10 single point of a slab in our DFT code, 2 runs (256 atoms): 638 to 1,913 s each on 60 vCPUs (AMD EPYC).", "r²SCAN+rVV10 relaxation of a slab in our DFT code, 2 runs (160 atoms): 1,378 to 2,412 s each on 16 vCPUs (AMD EPYC, Intel Xeon).", "r²SCAN+rVV10 single point of a slab in our DFT code, 2 runs (160 atoms): 196 to 445 s each on 16 vCPUs (AMD EPYC).", "r²SCAN+rVV10 relaxation of a slab in our DFT code (96 atoms): 137 s on 16 vCPUs (AMD EPYC).", "r²SCAN+rVV10 single point of a slab in our DFT code (96 atoms): 69 s on 16 vCPUs (Intel Xeon)."]}